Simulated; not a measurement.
{"subject": "Diffusion of S in place of Cu, with one Cu vacancy, along the coincidence interface of Al-terminated θ-CuAl2(001) with TiN(001)", "series": ["Vacancies, alone or with a guest, diffusing along the coincidence interface of Al-terminated θ-CuAl2(001) with TiN(001), in which the moving element changes", "Diffusion of S in place of Cu, with one Cu vacancy, along interfaces of CuAl2 (θ phase), in which the liner or cap changes"], "method": "Plane-wave PAW r²SCAN, at a cutoff of 510 eV, with no spin–orbit coupling, zero-point energy, tunnelling or entropy. The periodic cell has 136 sites and one defect, 8.5 Å from its images. Its size is fixed, as are the atoms at its second interface, 15.1 Å away through the CuAl2 and 8.5 Å on the other side. The perfect crystal's cell has 96 sites, and meshes that are about as dense. A learned potential proposed the defect's forms and the hops between them, some of several atoms at once, from 4.5 Å into the CuAl2, where heights are negative, to 1.0 Å beyond the interface. The guest wasn't tried on the sites of the TiN or inside that, where it may lie lower. An optimiser of ours then relaxed on r²SCAN's forces the forms that might be lowest, and the forms and saddles of the lowest routes, aiming at 0.03 eV/Å, on 5 k-points and with a Gaussian smearing of 0.25 eV. Those runs had no spin. It passed by those of the host's hops that the potential, corrected by the case's DFT results, put about 0.3 eV or more under their route's top. For some lesser hop it found only a path that stays under the route's top, and no saddle. Hops in which atoms pass from site to site in a ring round the cell, or that take an antisite about half its width from the rest of the defect, were left out. Each relaxed hop was traced from end to end, in steps that move no atom by more than about 1 Å, so a short one may have no points but its ends and its top. No frequencies were calculated. Each energy is a single point on 35 k-points, with a search for lower electronic states, extrapolated from a smearing of 0.15 eV. There the program solves a few k-points and interpolates to the rest, and the search's trials take a coarser mesh. The other methods are such single points on r²SCAN's deciding structures, on 35 k-points, scaled to their own volume of CuAl2: PBEsol (480 eV, lengths × 1.0011) and RPBE (480 eV, lengths × 1.0199). Lengths, charges and moments are r²SCAN's. A route is a chain of hops that carries S on without end, at least partly along the named direction, and its migration barrier is its highest point over that defect's lowest form. A guest and its vacancy or extra atom travel together, within about half the cell's width, so routes on which they part are left out. Of the host's atoms only Cu was sent from site to site, so forms and routes with antisites weren't sought, though any that turned up count. They could raise or lower the barrier. Each migration barrier counts from the lowest state in its own cell, so where the interface binds the mover it can have a higher one than the crystal and still carry more.", "known_errors": "In random cases without a gap, a second search, twice as hard and on another potential, changed the easiest direction's value by 0.03 eV on average (2% of the mean value), and by over 0.1 eV in 4 of 32, and the other direction's by 0.02 eV on average (1% of the mean value), and by over 0.1 eV in 3 of 32. In tests, mostly of metals' grain boundaries, a new search in a cell of about twice the area changed the easiest direction's value by 0.15 eV on average (8% of the mean value), and by over 0.1 eV in 7 of 12, and the other direction's by 0.13 eV on average (6% of the mean value), and by over 0.1 eV in 3 of 11. One ordered boundary or interface at 0 K isn't a real one, which is more disordered and has many routes. ", "lab_check": "This sort missed its lab check, of activation energies along wires' interfaces. Differences between liners or caps were off by 0.39 eV, or 128% of their measured size. Real liners and caps are often amorphous, and ours are crystals.", "clean_interface": {"method": "r²SCAN", "surface_cells_of_wire_and_partner": [1, 4], "angle_between_their_shortest_lattice_vectors_deg": 0.0, "wire_strain_percent": 0, "partner_principal_strains_percent": [0.3, 0.3], "wire_thickness_A": 15.1, "partner_thickness_A": 8.5, "wire_atoms_in_a_full_layer": 12, "wire_atoms_added_at_the_interface": 0, "wires_outer_layers": [{"atoms": 8, "spacing_from_the_partners_first_layer_A": 2.02}, {"atoms": 4, "spacing_from_the_partners_first_layer_A": 3.23}], "pairs_across_the_interface": {"Al-N": {"shortest_A": 1.96, "within_2.3_A": {"pairs_per_nm2": 11.1, "mean_A": 1.96}}, "Al-Ti": {"shortest_A": 2.92, "within_3.37_A": {"pairs_per_nm2": 44.4, "mean_A": 2.97}}, "Cu-N": {"shortest_A": 3.82}, "Cu-Ti": {"shortest_A": 3.28, "within_3.5_A": {"pairs_per_nm2": 5.6, "mean_A": 3.28}}}, "work_of_separation_J_m2": 1.68, "work_of_adhesion_against_a_perfect_face_J_m2": 1.68, "work_of_parting_one_layer_within_the_wire_J_m2": 2.53, "found_by": "learned potentials' searches over translations and the number of the wire's formula units, with the lowest forms relaxed in r²SCAN. The orientation and termination were chosen, and the interface was kept sharp."}, "doubts": ["Some of these results are doubtful; see the notes after them."], "in_the_perfect_crystal": [{"defect": "S in place of Cu, with one Cu vacancy", "searched": {"PET-MAD": {"starts": 111, "forms": 53, "paths": 242}, "r²SCAN": {"forms": 5, "paths": 3, "further_tops_looked_at": 10}}, "forms": [{"form": "A", "S": {"neighbours_A": {"Al": [2.31, 2.43, 2.44, 2.64, 2.89], "Cu": [2.63]}, "next_atom_beyond_those_A": 3.27, "Voronoi_volume_A3": 17.0, "from_the_nearest_Cu_site_A": 2.37}, "antisites": ["Al on Cu, 2.4 Å from the empty site"], "atoms_between_sites": ["S"], "element_of_the_empty_site": "Cu", "emptiest_Cu_site_before_it_was_emptied": {"neighbours_A": {"Cu": [2.4, 2.4], "Al": [2.56, 2.56, 2.56, 2.56, 2.56, 2.56, 2.56, 2.56]}, "next_atom_beyond_those_A": 4.24, "Voronoi_volume_A3": 12.1}, "nearest_atom_to_that_site_now_A": 2.1, "S_to_that_A": 2.37, "host_atoms_well_off_their_sites": 1, "over_the_lowest_form_eV": {"r²SCAN": 0.0}}, {"form": "B", "S": {"neighbours_A": {"Al": [2.29, 2.41, 2.44, 2.52]}, "next_atom_beyond_those_A": 2.85, "Voronoi_volume_A3": 17.4, "from_the_nearest_Cu_site_A": 2.37}, "antisites": ["Al on Cu, 4.2 Å from the empty site"], "atoms_between_sites": ["S"], "element_of_the_empty_site": "Cu", "emptiest_Cu_site_before_it_was_emptied": {"neighbours_A": {"Cu": [2.4, 2.4], "Al": [2.56, 2.56, 2.56, 2.56, 2.56, 2.56, 2.56, 2.56]}, "next_atom_beyond_those_A": 4.24, "Voronoi_volume_A3": 12.1}, "nearest_atom_to_that_site_now_A": 0.21, "S_to_that_A": 2.71, "host_atoms_well_off_their_sites": 1, "over_the_lowest_form_eV": {"r²SCAN": 0.04}}, {"form": "C", "S": {"neighbours_A": {"Al": [2.4, 2.4, 2.4, 2.44], "Cu": [2.51]}, "next_atom_beyond_those_A": 2.91, "Voronoi_volume_A3": 16.3, "from_the_nearest_Cu_site_A": 2.53}, "antisites": ["Al on Cu, 2.4 Å from the empty site"], "atoms_between_sites": ["S"], "element_of_the_empty_site": "Cu", "emptiest_Cu_site_before_it_was_emptied": {"neighbours_A": {"Cu": [2.4, 2.4], "Al": [2.56, 2.56, 2.56, 2.56, 2.56, 2.56, 2.56, 2.56]}, "next_atom_beyond_those_A": 4.24, "Voronoi_volume_A3": 12.1}, "nearest_atom_to_that_site_now_A": 2.11, "S_to_that_A": 3.31, "host_atoms_well_off_their_sites": 1, "over_the_lowest_form_eV": {"r²SCAN": 0.4}}, {"form": "D", "S": {"neighbours_A": {"Al": [2.35, 2.38, 2.42, 2.76], "Cu": [2.51, 2.57]}, "next_atom_beyond_those_A": 3.22, "Voronoi_volume_A3": 16.3, "from_the_nearest_Cu_site_A": 2.51}, "antisites": ["Al on Cu, 4.8 Å from the empty site"], "atoms_between_sites": ["S"], "element_of_the_empty_site": "Cu", "emptiest_Cu_site_before_it_was_emptied": {"neighbours_A": {"Cu": [2.4, 2.4], "Al": [2.56, 2.56, 2.56, 2.56, 2.56, 2.56, 2.56, 2.56]}, "next_atom_beyond_those_A": 4.24, "Voronoi_volume_A3": 12.1}, "nearest_atom_to_that_site_now_A": 0.12, "S_to_that_A": 3.33, "host_atoms_well_off_their_sites": 1, "over_the_lowest_form_eV": {"r²SCAN": 0.73}}], "main_hops": [{"hop": 1, "between_forms": ["C", "A"], "atoms_that_move_A": [["S", 1.89]], "S_at_the_top": {"neighbours_A": {"Al": [2.37, 2.43], "Cu": [2.38]}, "next_atom_beyond_those_A": 2.74, "Voronoi_volume_A3": 16.3}, "top_over_its_two_ends_eV": {"r²SCAN": [0.13, 0.53]}, "top_over_the_lowest_form_eV": {"r²SCAN": 0.53}}, {"hop": 2, "between_forms": ["D", "one that isn't listed"], "atoms_that_move_A": [["Al", 2.01], ["S", 0.82]], "S_at_the_top": {"neighbours_A": {"Al": [2.29, 2.35, 2.36, 2.41], "Cu": [2.63]}, "next_atom_beyond_those_A": 2.97, "Voronoi_volume_A3": 14.8}, "top_over_the_lowest_form_eV": {"r²SCAN": 1.3}}, {"hop": 3, "between_forms": ["D", "A"], "atoms_that_move_A": [["Cu", 2.38]], "Cu_at_the_top": {"neighbours_A": {"Al": [2.35, 2.43, 2.45, 2.45]}, "next_atom_beyond_those_A": 2.87, "Voronoi_volume_A3": 15.7}, "top_over_its_two_ends_eV": {"r²SCAN": [0.58, 1.31]}, "top_over_the_lowest_form_eV": {"r²SCAN": 1.31}}], "lowest_route_in_any_direction": {"hops_in_a_repeat": 12, "repeat_A": 4.8, "highest_hop": 3, "migration_barrier_eV": {"r²SCAN": 1.31, "PBEsol": 1.19, "RPBE": 1.06}}}], "at_the_interface": [{"defect": "S in place of Cu, with one Cu vacancy", "searched": {"PET-MAD": {"starts": 226, "forms": 80, "paths": 410}, "r²SCAN": {"forms": 15, "paths": 11, "further_tops_looked_at": 14}}, "forms": [{"form": "A", "S": {"height_A": -1.57, "neighbours_A": {"Al": [2.31, 2.37, 2.52, 2.54], "Ti": [2.74], "N": [2.92]}, "next_atom_beyond_those_A": 3.29, "Voronoi_volume_A3": 17.0, "from_the_nearest_Cu_site_A": 2.54}, "emptiest_Cu_site_before_it_was_emptied": {"height_A": -2.22, "neighbours_A": {"Al": [2.44, 2.44, 2.44, 2.44, 2.67, 2.67, 2.67, 2.67], "Cu": [2.51]}, "next_atom_beyond_those_A": 3.28, "Voronoi_volume_A3": 13.1}, "nearest_atom_to_that_site_now_A": 2.34, "S_to_that_A": 2.55, "host_atoms_well_off_their_sites": 1, "over_the_lowest_form_eV": {"r²SCAN": 0.0}}, {"form": "B", "S": {"height_A": -1.6, "neighbours_A": {"Al": [2.33, 2.43, 2.51, 2.88], "Ti": [2.78], "N": [2.92]}, "next_atom_beyond_those_A": 3.25, "Voronoi_volume_A3": 19.3, "from_the_nearest_Cu_site_A": 2.4}, "antisites": ["Al on Cu, 4.2 Å from the empty site"], "atoms_between_sites": ["S"], "element_of_the_empty_site": "Cu", "emptiest_Cu_site_before_it_was_emptied": {"height_A": -2.22, "neighbours_A": {"Al": [2.44, 2.44, 2.44, 2.44, 2.67, 2.67, 2.67, 2.67], "Cu": [2.51]}, "next_atom_beyond_those_A": 3.28, "Voronoi_volume_A3": 13.1}, "nearest_atom_to_that_site_now_A": 0.14, "S_to_that_A": 2.62, "host_atoms_well_off_their_sites": 1, "over_the_lowest_form_eV": {"r²SCAN": 0.19}}, {"form": "C", "S": {"height_A": -1.53, "neighbours_A": {"Al": [2.42, 2.42, 2.43, 2.55], "Ti": [2.78], "N": [2.85]}, "next_atom_beyond_those_A": 3.27, "Voronoi_volume_A3": 17.4, "from_the_nearest_Cu_site_A": 1.35}, "emptiest_Cu_site_before_it_was_emptied": {"height_A": -2.22, "neighbours_A": {"Al": [2.44, 2.44, 2.44, 2.44, 2.67, 2.67, 2.67, 2.67], "Cu": [2.51]}, "next_atom_beyond_those_A": 3.28, "Voronoi_volume_A3": 13.1}, "nearest_atom_to_that_site_now_A": 2.16, "S_to_that_A": 4.26, "host_atoms_well_off_their_sites": 2, "over_the_lowest_form_eV": {"r²SCAN": 0.45}}, {"form": "D", "S": {"height_A": -1.66, "neighbours_A": {"Cu": [2.3], "Al": [2.31, 2.38]}, "next_atom_beyond_those_A": 2.86, "Voronoi_volume_A3": 18.4, "from_the_nearest_Cu_site_A": 2.22}, "antisites": ["Al on Cu, 2.4 Å from the empty site", "Al on Cu, 4.8 Å from the empty site"], "atoms_between_sites": ["S"], "element_of_the_empty_site": "Al", "emptiest_Cu_site_before_it_was_emptied": {"height_A": -2.22, "neighbours_A": {"Al": [2.44, 2.44, 2.44, 2.44, 2.67, 2.67, 2.67, 2.67], "Cu": [2.51]}, "next_atom_beyond_those_A": 3.28, "Voronoi_volume_A3": 13.1}, "nearest_atom_to_that_site_now_A": 0.32, "S_to_that_A": 3.65, "host_atoms_well_off_their_sites": 2, "over_the_lowest_form_eV": {"r²SCAN": 0.69}}, {"form": "E", "S": {"height_A": -1.64, "neighbours_A": {"Al": [2.28, 2.41], "Cu": [2.39]}, "next_atom_beyond_those_A": 2.88, "Voronoi_volume_A3": 20.1, "from_the_nearest_Cu_site_A": 2.06}, "antisites": ["Al on Cu, 4.2 Å from the empty site", "Al on Cu, 4.2 Å from the empty site"], "atoms_between_sites": ["Cu", "S"], "element_of_the_empty_site": "Cu", "emptiest_Cu_site_before_it_was_emptied": {"height_A": -2.22, "neighbours_A": {"Al": [2.44, 2.44, 2.44, 2.44, 2.67, 2.67, 2.67, 2.67], "Cu": [2.51]}, "next_atom_beyond_those_A": 3.28, "Voronoi_volume_A3": 13.1}, "nearest_atom_to_that_site_now_A": 0.28, "S_to_that_A": 2.67, "host_atoms_well_off_their_sites": 3, "over_the_lowest_form_eV": {"r²SCAN": 0.78}}], "main_hops": [{"hop": 1, "between_forms": ["C", "B"], "atoms_that_move_A": [["Cu", 2.82], ["S", 1.31]], "S_at_the_top": {"height_A": -1.58, "neighbours_A": {"Al": [2.34, 2.35, 2.45]}, "next_atom_beyond_those_A": 2.72, "Voronoi_volume_A3": 17.2}, "top_over_its_two_ends_eV": {"r²SCAN": [1.19, 1.45]}, "top_over_the_lowest_form_eV": {"r²SCAN": 1.64}}, {"hop": 2, "between_forms": ["E", "D"], "atoms_that_move_A": [["Cu", 2.64]], "Cu_at_the_top": {"height_A": -2.03, "neighbours_A": {"S": [2.21], "Al": [2.33, 2.39]}, "next_atom_beyond_those_A": 2.68, "Voronoi_volume_A3": 17.1}, "top_over_its_two_ends_eV": {"r²SCAN": [0.9, 0.99]}, "top_over_the_lowest_form_eV": {"r²SCAN": 1.67}}], "lowest_route_along_[010]": {"hops_in_a_repeat": 30, "repeat_A": {"[010]": 6.0, "[-100]": 0.0}, "highest_hop": 2, "migration_barrier_eV": {"r²SCAN": 1.67, "PBEsol": 1.8, "RPBE": 1.39}}, "lowest_route_along_[-100]": {"hops_in_a_repeat": 27, "repeat_A": {"[010]": 0.0, "[-100]": 6.0}, "highest_hop": 2, "migration_barrier_eV": {"r²SCAN": 1.67, "PBEsol": 1.8, "RPBE": 1.39}}}], "result": {"in the perfect crystal": {"migration_barrier_eV": {"r²SCAN": 1.31, "PBEsol": 1.19, "RPBE": 1.06}}, "along [010]": {"migration_barrier_eV": {"r²SCAN": 1.67, "PBEsol": 1.8, "RPBE": 1.39}}, "along [-100]": {"migration_barrier_eV": {"r²SCAN": 1.67, "PBEsol": 1.8, "RPBE": 1.39}}, "segregation_energy_eV_negative_if_bound": {"r²SCAN": -0.24, "PBEsol": -0.14, "RPBE": -0.23}, "easiest_top_over_the_lowest_state_in_the_perfect_crystal_eV": {"r²SCAN": 1.44, "PBEsol": 1.65, "RPBE": 1.16}, "easiest_direction_less_the_perfect_crystal_eV": {"r²SCAN": 0.37, "PBEsol": 0.6, "RPBE": 0.33}, "agreement": "The methods agree on the sign. In r²SCAN, PBEsol and RPBE the migration barrier is higher along the interface. They span 0.27 eV, or 45% of the largest.", "with_the_segregation_energy_counted": {"about": "That difference plus the segregation energy is the change in the activation energy of the flux that this defect carries, while it's dilute and in equilibrium with the perfect crystal. A strongly bound one soon fills its sites, and then gains less. Another defect may carry more.", "easiest_direction_less_the_perfect_crystal_eV": {"r²SCAN": 0.13, "PBEsol": 0.46, "RPBE": 0.1}, "agreement": "The methods agree on the sign. In r²SCAN, PBEsol and RPBE that flux has a higher activation energy along the interface. They span 0.36 eV, or 78% of the largest."}, "log10_rates": {"about": "The common logarithm of (kT/h) exp(−E/kT), per second, with that migration barrier as E. The prefactor is assumed, and entropies and correlation are left out, so it may be off by a few powers of ten. It's for a defect that is already there.", "at_100_C": {"easiest direction": {"r²SCAN": -9.7, "PBEsol": -11.4, "RPBE": -5.9, "spread": 5.5}, "perfect crystal": {"r²SCAN": -4.8, "PBEsol": -3.2, "RPBE": -1.4, "spread": 3.4}}, "at_400_C": {"easiest direction": {"r²SCAN": 0.6, "PBEsol": -0.3, "RPBE": 2.7, "spread": 3.0}, "perfect crystal": {"r²SCAN": 3.3, "PBEsol": 4.2, "RPBE": 5.2, "spread": 1.9}}}}, "structures": {"of": "S in place of Cu, with one Cu vacancy, at the interface, relaxed in r²SCAN", "cell_A": [[6.0007, 6.0007, 0.0], [-6.0007, 6.0007, 0.0], [0.0, 0.0, 23.5933]], "interface_at_z_A": 11.8, "symbols": "Al Al Al Al Ti N Ti N Ti N Ti N Al Al Al Al Ti N Ti N Ti N Ti N Cu Cu Cu Cu Al Al Al Al Al Al Al Al Al Al Al Al Al Al Al Al Al Al Al Al Ti N Ti N Ti N Ti N Ti N Ti N Ti N Ti N Ti N Ti N Ti N Ti N Al Al Al Al Al Al Al Al Al Al Al Al Al Al Al Al Al Al Al Al Ti N Ti N Ti N Ti N Ti N Ti N Ti N Ti N Ti N Ti N Ti N Ti N Cu Cu Cu Cu Cu Cu Cu Cu Cu Cu Cu Cu Cu Cu Cu Cu Cu Cu S", "lowest_form_A": [[1.0, 2.01, 22.21], [5.01, 4.0, 22.21], [4.0, 1.0, 22.21], [2.01, 5.01, 22.21], [4.49, 1.49, 19.11], [3.0, 0.0, 19.08], [4.51, 4.49, 19.11], [3.0, 3.0, 19.1], [1.51, 4.51, 19.11], [0.0, 3.0, 19.08], [1.49, 1.51, 19.11], [0.0, 0.0, 19.1], [1.0, 8.01, 22.21], [5.01, 10.0, 22.21], [4.0, 7.0, 22.21], [2.01, 11.01, 22.21], [4.49, 7.49, 19.11], [3.0, 6.0, 19.08], [4.51, 10.49, 19.11], [3.0, 9.0, 19.1], [1.51, 10.51, 19.11], [0.0, 9.0, 19.08], [1.49, 7.51, 19.11], [0.0, 6.0, 19.1], [0.0, 0.0, 21.01], [3.0, 3.0, 21.01], [0.0, 6.0, 21.01], [3.0, 9.0, 21.01], [3.98, 5.02, 1.01], [2.08, 0.92, 0.98], [0.98, 3.93, 1.0], [5.08, 2.01, 1.0], [1.02, 1.98, 3.4], [5.1, 3.9, 3.35], [4.02, 0.9, 3.39], [2.1, 4.98, 3.4], [4.02, 4.97, 5.76], [2.1, 0.89, 5.78], [1.05, 3.85, 5.81], [5.14, 1.95, 5.77], [1.08, 1.91, 8.15], [5.27, 3.73, 7.86], [4.01, 0.87, 8.08], [2.11, 4.9, 8.13], [3.75, 5.24, 10.2], [1.51, 1.49, 10.79], [1.35, 4.27, 10.76], [4.27, 1.4, 10.72], [2.95, 0.04, 12.86], [1.47, 4.52, 12.77], [2.99, 3.04, 12.86], [1.49, 1.51, 12.82], [0.02, 2.98, 12.87], [4.5, 1.54, 12.68], [-0.04, 0.01, 12.86], [4.48, 4.52, 12.85], [1.47, 4.52, 14.88], [-0.01, 3.01, 14.91], [1.49, 1.52, 14.91], [-0.01, 0.01, 14.9], [4.49, 1.49, 14.86], [2.99, 0.01, 14.9], [4.48, 4.52, 14.94], [2.99, 3.01, 14.9], [-0.0, 3.01, 17.01], [4.5, 1.5, 17.03], [-0.0, 0.0, 17.02], [4.5, 4.5, 17.06], [3.0, 0.0, 17.0], [1.5, 4.51, 17.04], [3.0, 3.0, 17.02], [1.49, 1.51, 17.05], [3.99, 11.01, 1.03], [2.07, 6.93, 1.0], [0.98, 9.93, 1.0], [5.07, 8.02, 1.01], [1.01, 7.98, 3.42], [5.09, 9.91, 3.41], [4.02, 6.9, 3.4], [2.1, 10.98, 3.39], [4.03, 10.97, 5.86], [2.15, 6.85, 5.81], [1.04, 9.87, 5.77], [5.15, 7.95, 5.81], [1.2, 7.8, 8.17], [5.16, 9.84, 8.22], [4.11, 6.9, 8.14], [2.13, 10.99, 8.08], [4.47, 10.53, 10.83], [1.76, 7.24, 10.75], [1.6, 10.73, 10.72], [4.72, 7.64, 10.76], [3.06, 5.94, 12.84], [1.46, 10.5, 12.68], [2.96, 9.0, 12.81], [1.48, 7.52, 12.66], [-0.09, 9.09, 12.87], [4.48, 7.53, 12.77], [0.0, 6.04, 12.81], [4.49, 10.51, 12.77], [1.51, 10.51, 14.86], [-0.01, 9.01, 14.88], [1.5, 7.5, 14.84], [-0.01, 6.01, 14.88], [4.48, 7.53, 14.88], [2.98, 6.02, 14.9], [4.49, 10.51, 14.86], [2.99, 9.01, 14.88], [-0.0, 9.01, 16.99], [4.49, 7.51, 17.04], [-0.0, 6.02, 17.01], [4.5, 10.51, 17.03], [2.99, 6.01, 17.01], [1.5, 10.51, 17.03], [2.99, 9.0, 17.01], [1.49, 7.51, 17.02], [3.02, 2.99, 23.41], [0.01, -0.01, 23.41], [0.05, -0.04, 2.2], [3.04, 2.95, 2.2], [3.08, 2.93, 4.59], [0.07, -0.08, 4.59], [0.08, -0.11, 7.02], [3.11, 2.92, 7.03], [3.02, 8.99, 23.42], [0.01, 5.98, 23.42], [0.05, 5.96, 2.23], [3.04, 8.95, 2.24], [3.08, 8.93, 4.64], [0.08, 5.92, 4.64], [0.09, 5.88, 7.06], [3.12, 8.91, 7.06], [3.02, 9.02, 9.6], [-0.02, 5.98, 9.6], [5.39, 3.62, 10.23]], "top_of_the_easiest_route_A": [[1.0, 2.01, 22.21], [5.01, 4.0, 22.21], [4.0, 1.0, 22.21], [2.01, 5.01, 22.21], [4.49, 1.49, 19.11], [3.0, 0.0, 19.08], [4.51, 4.49, 19.11], [3.0, 3.0, 19.1], [1.51, 4.51, 19.11], [0.0, 3.0, 19.08], [1.49, 1.51, 19.11], [0.0, 0.0, 19.1], [1.0, 8.01, 22.21], [5.01, 10.0, 22.21], [4.0, 7.0, 22.21], [2.01, 11.01, 22.21], [4.49, 7.49, 19.11], [3.0, 6.0, 19.08], [4.51, 10.49, 19.11], [3.0, 9.0, 19.1], [1.51, 10.51, 19.11], [0.0, 9.0, 19.08], [1.49, 7.51, 19.11], [0.0, 6.0, 19.1], [0.0, 0.0, 21.01], [3.0, 3.0, 21.01], [0.0, 6.0, 21.01], [3.0, 9.0, 21.01], [3.97, 5.05, 1.01], [2.06, 0.96, 1.01], [0.96, 3.96, 1.0], [5.06, 2.07, 0.99], [0.97, 2.07, 3.39], [5.04, 3.98, 3.42], [3.98, 1.0, 3.39], [2.06, 5.07, 3.36], [3.94, 5.09, 5.82], [2.09, 0.99, 5.78], [0.99, 4.02, 5.72], [5.07, 2.1, 5.77], [1.1, 1.8, 8.19], [5.13, 3.91, 8.16], [3.99, 1.15, 8.1], [2.04, 5.34, 8.05], [4.64, 4.45, 10.88], [1.85, 1.13, 10.73], [2.76, 3.33, 9.61], [4.66, 1.71, 10.82], [3.1, -0.06, 12.84], [1.47, 4.49, 12.78], [2.91, 3.01, 12.81], [1.49, 1.5, 12.67], [-0.01, 3.1, 12.84], [4.5, 1.5, 12.79], [0.02, 0.06, 12.85], [4.5, 4.5, 12.8], [1.51, 4.49, 14.92], [-0.0, 2.99, 14.87], [1.5, 1.48, 14.84], [0.0, -0.0, 14.9], [4.49, 1.52, 14.88], [3.0, 0.0, 14.89], [4.51, 4.5, 14.87], [3.0, 3.0, 14.88], [-0.0, 3.01, 17.0], [4.5, 1.5, 17.04], [0.0, 0.01, 17.0], [4.5, 4.5, 17.04], [3.0, 0.0, 17.0], [1.5, 4.5, 17.05], [2.99, 3.0, 17.02], [1.5, 1.5, 17.03], [3.97, 11.05, 1.0], [2.06, 6.97, 1.0], [0.97, 9.97, 1.01], [5.06, 8.05, 1.0], [0.98, 8.08, 3.39], [5.06, 9.99, 3.37], [3.97, 6.98, 3.41], [2.06, 11.05, 3.4], [3.95, 11.12, 5.73], [2.04, 7.04, 5.8], [1.01, 9.95, 5.84], [5.12, 8.07, 5.76], [0.97, 8.01, 8.18], [5.32, 9.88, 7.81], [4.06, 6.96, 8.1], [2.16, 11.17, 8.15], [3.24, 9.15, 9.58], [1.48, 7.39, 10.76], [1.41, 10.4, 10.83], [4.25, 7.13, 10.8], [2.89, 5.93, 12.84], [1.51, 10.49, 12.77], [3.06, 9.01, 12.85], [1.5, 7.49, 12.76], [0.02, 8.96, 12.87], [4.51, 7.5, 12.7], [-0.02, 5.92, 12.84], [4.49, 10.49, 12.83], [1.49, 10.5, 14.87], [0.0, 9.0, 14.91], [1.5, 7.5, 14.87], [-0.0, 6.0, 14.9], [4.5, 7.48, 14.86], [3.0, 6.0, 14.89], [4.48, 10.5, 14.94], [3.0, 8.99, 14.9], [-0.0, 9.0, 17.01], [4.5, 7.5, 17.03], [0.0, 6.0, 17.02], [4.5, 10.5, 17.06], [3.0, 6.0, 17.0], [1.5, 10.5, 17.04], [3.01, 9.0, 17.01], [1.5, 7.5, 17.04], [3.0, 3.0, 23.42], [0.01, 0.0, 23.42], [0.01, 0.01, 2.23], [3.01, 3.02, 2.22], [3.01, 3.03, 4.63], [0.03, 0.01, 4.63], [0.03, -0.05, 7.03], [2.96, 3.11, 7.09], [0.02, -0.05, 9.57], [3.0, 9.01, 23.41], [0.0, 6.01, 23.41], [0.01, 6.03, 2.2], [3.02, 9.01, 2.22], [3.04, 9.03, 4.64], [0.02, 6.04, 4.59], [-0.04, 6.06, 7.03], [3.08, 9.06, 7.11], [-1.24, 5.63, 9.77], [5.6, -2.38, 10.16]]}, "notes_on_the_results": {"doubts": ["For S in place of Cu, with one Cu vacancy, at the interface: its route along [010] passes a form with an atom on another element's site, and such routes weren't sought systematically.", "For S in place of Cu, with one Cu vacancy, at the interface: its route along [-100] passes a form with an atom on another element's site, and such routes weren't sought systematically.", "For S in place of Cu, with one Cu vacancy, in the perfect crystal: its lowest form has an atom on another element's site, and might come apart. Such forms weren't sought systematically, so other cells may have one that was missed. In r²SCAN, at the relaxations' settings, it lies 1.17 eV under the lowest relaxed form with none, from which its barriers would be that much lower.", "For S in place of Cu, with one Cu vacancy, in the perfect crystal: its route in any direction passes a form with an atom on another element's site, and such routes weren't sought systematically.", "At the interface a lone Cu vacancy's lowest route passes through antisites in r²SCAN. Those weren't sought systematically beside the guest, so the guest's barrier may be too high, and its values don't compare with that vacancy's."]}, "run_times": ["search for forms and paths on the learned potential PET-MAD (135 atoms): 3,726 s on 16 vCPUs (Intel Xeon).", "r²SCAN relaxations of forms, paths and saddles in the DFT code, 13 runs (135 atoms): 11 to 94 s each on one H100.", "force constants on the learned potential PET-MAD, from which DFT's optimiser starts, 7 runs (135 atoms): 33 to 231 s each on 8 vCPUs (AMD EPYC, Intel Xeon).", "search for forms and paths on the learned potential PET-MAD, 13 runs (95 to 135 atoms): 2 to 2,787 s each on 8 vCPUs (AMD EPYC, Intel Xeon).", "r²SCAN single point, with a search for lower electronic states, in the DFT code, 7 runs (135 atoms): 38 to 67 s each on one H100.", "PBEsol stresses of the perfect crystal, for its lattice, in the DFT code (6 atoms): 51 s on 16 vCPUs (AMD EPYC).", "PBEsol single point, with a search for lower electronic states, in the DFT code, 3 runs (135 atoms): 23 to 27 s each on one H100.", "RPBE stresses of the perfect crystal, for its lattice, in the DFT code (6 atoms): 49 s on 16 vCPUs (AMD EPYC).", "RPBE single point, with a search for lower electronic states, in the DFT code, 3 runs (135 atoms): 21 to 22 s each on one H100.", "r²SCAN single point, with a search for lower electronic states, in the DFT code (136 atoms): 39 s on one H200.", "PBEsol single point, with a search for lower electronic states, in the DFT code (136 atoms): 20 s on one H200.", "RPBE single point, with a search for lower electronic states, in the DFT code (136 atoms): 23 s on one H200.", "r²SCAN relaxations of forms, paths and saddles in the DFT code, 8 runs (95 atoms): 171 to 558 s each on 8 vCPUs (AMD EPYC 9755).", "r²SCAN single point, with a search for lower electronic states, in the DFT code, 8 runs (95 to 96 atoms): 387 to 665 s each on 8 vCPUs (AMD EPYC, AMD EPYC 9755).", "PBEsol single point, with a search for lower electronic states, in the DFT code, 5 runs (95 to 96 atoms): 213 to 274 s each on 8 vCPUs (AMD EPYC, AMD EPYC 9755).", "RPBE single point, with a search for lower electronic states, in the DFT code, 5 runs (95 to 96 atoms): 198 to 230 s each on 8 vCPUs (AMD EPYC, AMD EPYC 9755)."]}